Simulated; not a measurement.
{"formula": "Gd5Lu3O12", "space_group": "I2_12_12_1", "property": "pair of antisites", "of": {"defect": "Gd and Lu on each other's sites", "charge": 0}, "method": {"name": "r²SCAN supercell, relaxed in a fixed cell", "program": "dft", "known_error": "It wasn't checked against measurement; in our tests larger cells changed it by up to 0.52 eV, and may change it by more where the two atoms aren't neighbours or leave their sites."}, "notes": ["Two nearby atoms of unlike elements, from among Gd and Lu, were exchanged in a ferrimagnetic supercell of 80 atoms that repeats every 10.6 Å, and all atoms were relaxed in the fixed cell.", "Only the neutral defect was calculated, though in a crystal with a gap a charged one may cost less.", "An element's sites are numbered in the order in which the structure lists them.", "The remaining notes are on the crystal's structure and ground state.", "The gap in r²SCAN is typically 20 to 30% too narrow, by our tests.", "r²SCAN can choose the wrong magnetic order, or give one to a crystal that really has none."], "caution": "The crystal's structure or ground state is in some doubt; see the notes after the results.", "values": {"energy_to_exchange_two_nearby_atoms_eV": -0.03}, "structure": {"cell": {"a": 10.626, "b": 10.629, "c": 10.655}, "sites": [["Gd", "4a", 0.0332, 0, 0.25], ["Gd", "4b", 0.25, 0.4687, 0], ["Gd", "4b", 0.25, 0.9666, 0], ["Gd", "4c", 0, 0.25, 0.0314], ["Gd", "4c", 0, 0.25, 0.5353], ["Lu", "4a", 0.5344, 0, 0.25], ["Lu", "8d", 0.2475, 0.2498, 0.7514], ["O", "8d", 0.1081, 0.3505, 0.876], ["O", "8d", 0.1137, 0.1558, 0.3782], ["O", "8d", 0.1181, 0.1088, 0.6575], ["O", "8d", 0.1226, 0.3877, 0.1541], ["O", "8d", 0.1534, 0.379, 0.6152], ["O", "8d", 0.155, 0.1223, 0.1116]], "relaxed_in": "r²SCAN", "starting_structure": "a guess, made by putting other elements into another crystal's structure, and relaxing or resizing it with learned potentials"}, "ground_state": {"method": "r²SCAN", "program": "dft", "energy_above_hull_meV_per_atom": 9, "magnetic_order": "ferrimagnetic", "kind_of_order_is_decided_in_this_method": false}, "notes_on_the_results": {"notes": ["The cheapest pair is Gd3–Lu2 (4.01 Å), whose exchange takes −0.03 eV. Since that is below zero, the crystal is lower with some atoms exchanged than in this order.", "The mean distance to the atoms that were nearest to each site goes from 2.31 to 2.25 Å with Lu on Gd3's site (6 O) and from 2.25 to 2.32 Å with Gd on Lu2's site (6 O).", "The exchanged atoms' moments: Gd −6.9 μB, against −6.8 on its own site. Each is counted in a sphere whose size follows the atom's shortest bond, so part of a change can come from that. The crystal's gap in r²SCAN is 3.78 eV, and the swap leaves no level deep in it, and no free electrons or holes.", "A learned potential (PET-OMat) gave DFT its first guesses, and found no other low minimum by pushing the atoms around this pair, leaving aside any in which it goes back. Also relaxed: Gd4–Lu2 (3.98 Å), at the same energy; Gd3–Lu2 (3.53 Å), at the same energy; Gd4–Lu2 (3.54 Å), at the same energy; Gd2–Lu2 (4.02 Å), 0.01 eV higher; Gd2–Lu2 (3.53 Å), 0.01 eV higher; Gd5–Lu2 (3.50 Å), 0.01 eV higher; Gd3–Lu1 (4.04 Å), 0.02 eV higher; Gd4–Lu1 (4.02 Å), 0.02 eV higher; Gd1–Lu2 (4.04 Å), 0.03 eV higher; Gd1–Lu2 (3.53 Å), 0.03 eV higher; Gd2–Lu1 (3.53 Å), 0.04 eV higher; Gd5–Lu1 (3.53 Å), 0.04 eV higher; and 3 more.", "The remaining notes are on the crystal's structure and ground state.", "The magnetic order is undecided, since the lowest states are too close to rank with confidence."]}, "run_times": {"this_property": ["The learned potential PET-OMat, relaxations of a supercell with an antisite pair (80 atoms, 16 defect positions): 64 s on 16 vCPUs (AMD EPYC).", "r²SCAN relaxation in a fixed cell, 18 runs (80 atoms, 4 k-points, spin-polarised): from 33 s (2 steps) to 1.8 min (4 steps) on 16 vCPUs, summing to 24 min.", "r²SCAN single point, 31 runs (spin-polarised): from 36 s (80 atoms, 4 k-points) to 9.5 min (80 atoms, 3×3×3 k-mesh) on 16 vCPUs, summing to 99 min.", "r²SCAN single point (40 atoms, 2×2×2 k-mesh, spin-polarised): 45 s on 4 vCPUs (Intel Xeon).", "Together these used 33 vCPU-hours.", "Its runs, timed or not, include those on the perfect crystal."]}}